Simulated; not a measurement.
{"material": "P6₃/mmc Zn(0001) on Pnma InSbS₃(001)", "family": "metals on semiconductors and insulators", "design": {"substrate": "InSbS3", "film": "Zn", "fit": 1}, "method": "One abrupt interface between two stoichiometric slabs in vacuum, at 0 K, with the film strained to the substrate. Indices are on the axes of each space group's standard setting. Each crystal was relaxed beforehand in r²SCAN+rVV10 in VASP. The learned potential PET-MAD ranked its faces and endings, and with D3 chose the arrangement, and but for magnetic metals and some other magnets set the film's thinning and inner displacements and each slab's far face, which DFT holds as they are. r²SCAN+rVV10 in our DFT code (PAW, 480 eV, dipole correction) relaxed up to 6 Å on each side of the interface, and the same atoms of each slab alone, for up to three pairs of endings. The values are those of the pair with the highest work of separation less the cost of its two cuts, which is the potential's less what the bare slabs gain in DFT. Band edges are those of the unstrained bulk crystals in HSE06, plus any spin–orbit shift from r²SCAN in VASP, lined up by the atoms' potentials in each slab's middle, and followed to the interface along any field there.", "check_against_measurements": {"summary": "The barriers were compared with published measurements on 249 pairs, whatever face was measured and with a pair's two barriers related by its measured gap, and were 0.45 eV off for electrons and 0.53 for holes (root mean square), with the largest misses on wide gaps. Their differences between two substrates under one metal beat predicting none, though for electrons only narrowly without the gaps of over 5 eV, but those between two metals on one substrate didn't: they were 0.44 eV off against 0.38, though 70% of those measured at 0.2 eV or more had the right sign. The works were compared with those of 62 pairs, mostly from liquid drops on ceramics or glass and then raised by 28% (the median by which the solid metals' calculated surface energies exceed their liquids' measured surface tensions), and were 0.76 J/m² too high on average, most of all on nitrides, SiC and diamond, and their differences were worse than predicting none (1.04 against 0.54 J/m²). The dipole is unchecked. Where two metals' barriers were calculated to differ by 0.65 eV or more, the measured difference was typically a third of that, so a ranking of metals is the calculation's, and may not hold in real contacts. The 25 electron barriers that were calculated at 0.6 eV or less, with 1.5 eV or more for holes, were 0.5 eV too low on average. About a fifth of the library was added after this comparison: most of its magnets, ordered alloys and semimetals, every crystal of over 24 atoms, and those with Pr, Nd or a noble gas. Eleven electron barriers with those metals, seven of them Cr's, were then 0.77 eV off, or 0.43 without Cr on BN, which was 2.2 eV too low. Three more were stopped unfinished.", "properties": {"electron barrier": {"bar": "missed, with an error in a change of substrate of 0.63 eV, against a bar of 0.40 and 1.31 for predicting no change", "least_change_taken_as_resolved": "0.65 eV"}, "hole barrier": {"bar": "missed, with an error in a change of substrate of 0.80 eV, against a bar of 0.40 and 1.71 for predicting no change", "least_change_taken_as_resolved": "0.8 eV"}}, "failed": {"a barrier's change between two metals on one substrate": "an error of 0.44 eV, against a bar of 0.40 and 0.38 for predicting no change", "work of separation": "an error in a change of 1.04 J/m², against a bar of 0.45 and 0.54 for predicting no change"}}, "warnings": ["Nothing tests how far the two crystals would react in time, or whether this interface could be grown. Other faces, endings or oxygen contents can give very different values."], "caution": "Some of these results are doubtful; see the notes after them.", "substrate": {"formula": "InSbS3", "space_group": "Pnma", "lattice_lengths_A": [9.315, 3.827, 13.332], "face": "(001)", "cells_in_the_ending": 1, "outer_planes_before_relaxing": "S, Sb at 0.8 Å, S at 1.2 Å, In at 2.2 Å", "on_the_relaxed_bare_face": "each element's outermost atom lies at a depth of 0.0 Å for S, 0.9 Å for Sb and 2.0 Å for In", "hse06_gap_eV": 2.15, "r2scan_rvv10_gap_without_spin_orbit_coupling_eV": 1.7, "spin_orbit_coupling_included": true, "bare_ionisation_energy_eV": 6.54, "bare_electron_affinity_eV": 4.39}, "film": {"formula": "Zn", "space_group": "P6_3/mmc", "lattice_lengths_A": [2.628, 2.628, 4.727], "face": "(0001)", "cells_in_the_ending": 1, "outer_planes_before_relaxing": "Zn, Zn at 2.4 Å", "note": "The lattice lengths are the unstrained crystal's, and the bare levels the strained film's.", "bare_work_function_eV": 4.18}, "fit": "12 cells of Zn(0001) on 2 of InSbS₃(001), with [1-210] along [010], in 71.3 Å² and 120 atoms; the film is strained by +2.3% and −2.9% in the plane and +1.1% along its normal", "values": {"electron_barrier_eV": -0.04, "hole_barrier_eV": 2.19, "work_of_separation_J_per_m2": 0.3, "shortest_distance_across_A": 2.56, "interface_dipole_eV": -0.17}, "standard_errors": {"electron_barrier_eV": 0.2, "hole_barrier_eV": 0.2, "interface_dipole_eV": 0.2}, "definitions": {"electron_barrier_eV": "The substrate's conduction edge less the Fermi level.", "hole_barrier_eV": "The Fermi level less the substrate's valence edge.", "work_of_separation_J_per_m2": "The energy to part the interface into two relaxed slabs, with the film still strained.", "shortest_distance_across_A": "The shortest distance between an atom of the substrate and one of the film.", "interface_dipole_eV": "How far joining raises the film's levels against the substrate's, from where a common vacuum level puts them.", "standard_errors": "Rough allowances for tied endings, a field in a slab, charge in r²SCAN's bands or a semimetal's gap on the k-mesh. They aren't statistical, and leave out the method's own error."}, "search": ["the learned potential PET-MAD, with D3's dispersion, relaxed 32 placings, and has a work of separation of 0.57 J/m² for this one", "InSbS₃ ends, before relaxing and in one cell of its face, in S, Sb at 0.8 Å, S at 1.2 Å, In at 2.2 Å", "Zn ends, before relaxing and in one cell of its face, in Zn, Zn at 2.4 Å"], "other_endings": [], "bonding": "shortest distance across 2.56 Å (Zn–S, the film's atom first); contacts within 1.17 times their covalent radii and 0.7 Å of both atoms' shortest: Zn–S 1.4 per nm² at 2.56 Å", "structure": {"cell_A": [[7.654, 0.0, 0.0], [0.0, 9.315, 0.0], [0.0, 0.0, 44.8]], "symbols": "S Sb S In S S In S Sb S S Sb S In S S In S Sb S S Sb S In S S In S Sb S S Sb S In S S In S Sb S S Sb S In S S In S Sb S S Sb S In S S In S Sb S Zn Zn Zn Zn Zn Zn Zn Zn Zn Zn Zn Zn Zn Zn Zn Zn Zn Zn Zn Zn Zn Zn Zn Zn Zn Zn Zn Zn Zn Zn Zn Zn Zn Zn Zn Zn Zn Zn Zn Zn Zn Zn Zn Zn Zn Zn Zn Zn Zn Zn Zn Zn Zn Zn Zn Zn Zn Zn Zn Zn", "substrate_atoms": 60, "positions_from_the_learned_potential_A": [[2.87, 7.65, 7.16], [0.96, 9.11, 8.09], [0.96, 4.52, 8.28], [2.87, 5.96, 9.17], [2.87, 1.45, 9.73], [0.96, 7.77, 10.15], [0.96, 3.29, 10.51], [2.88, 4.71, 11.44], [2.87, 0.22, 11.91], [0.96, 1.77, 12.65], [0.96, 6.43, 13.81], [2.87, 4.9, 14.59], [2.87, 0.03, 15.0], [0.96, 7.91, 15.96], [0.96, 3.18, 16.34], [2.87, 6.14, 16.79], [2.87, 1.4, 17.16], [0.96, 9.28, 18.12], [0.96, 4.42, 18.53], [2.87, 2.89, 19.32], [2.87, 7.54, 20.47], [0.96, 9.14, 21.04], [0.96, 4.68, 21.79], [2.89, 6.1, 22.68], [2.85, 1.58, 22.9], [0.97, 7.93, 23.4], [0.97, 3.31, 23.92], [2.92, 4.78, 24.91], [2.86, 0.1, 24.92], [0.95, 1.61, 25.88], [6.7, 7.65, 7.16], [4.79, 9.11, 8.09], [4.79, 4.52, 8.28], [6.7, 5.96, 9.17], [6.7, 1.45, 9.73], [4.79, 7.77, 10.15], [4.79, 3.29, 10.51], [6.7, 4.71, 11.44], [6.7, 0.22, 11.91], [4.78, 1.77, 12.65], [4.78, 6.43, 13.81], [6.7, 4.9, 14.59], [6.7, 0.03, 15.0], [4.78, 7.91, 15.96], [4.78, 3.18, 16.34], [6.7, 6.14, 16.79], [6.7, 1.4, 17.16], [4.78, 9.28, 18.12], [4.78, 4.42, 18.53], [6.7, 2.89, 19.32], [6.7, 7.54, 20.47], [4.78, 9.13, 21.02], [4.79, 4.69, 21.73], [6.69, 6.11, 22.68], [6.72, 1.58, 22.9], [4.78, 7.94, 23.39], [4.79, 3.28, 23.83], [6.68, 4.78, 24.9], [6.7, 0.1, 24.91], [4.79, 1.63, 25.81], [2.28, 2.82, 37.64], [2.29, 4.38, 35.25], [2.29, 2.8, 32.94], [2.3, 4.42, 30.68], [2.32, 2.93, 28.36], [2.28, 7.48, 37.64], [2.29, 9.04, 35.25], [2.29, 7.45, 32.94], [2.28, 9.01, 30.7], [2.29, 7.43, 28.09], [1.0, 0.49, 37.64], [1.01, 2.05, 35.25], [1.01, 0.47, 32.94], [1.01, 2.04, 30.53], [1.0, 0.41, 28.25], [7.38, 2.82, 37.64], [7.39, 4.38, 35.25], [7.39, 2.8, 32.94], [7.38, 4.42, 30.67], [7.33, 2.92, 28.34], [1.0, 5.15, 37.64], [1.01, 6.71, 35.25], [1.01, 5.13, 32.94], [1.01, 6.71, 30.54], [1.0, 5.16, 28.2], [7.38, 7.48, 37.64], [7.39, 9.04, 35.25], [7.39, 7.45, 32.94], [7.39, 9.01, 30.7], [7.37, 7.43, 28.08], [6.1, 0.49, 37.64], [6.11, 2.05, 35.25], [6.12, 0.47, 32.94], [6.1, 2.1, 30.6], [6.11, 0.41, 28.43], [4.83, 2.82, 37.64], [4.84, 4.38, 35.25], [4.84, 2.8, 32.94], [4.84, 4.42, 30.58], [4.83, 2.93, 28.06], [6.1, 5.15, 37.64], [6.11, 6.71, 35.25], [6.12, 5.13, 32.94], [6.1, 6.69, 30.5], [6.16, 5.13, 27.35], [4.83, 7.48, 37.64], [4.84, 9.04, 35.25], [4.84, 7.45, 32.94], [4.84, 9.03, 30.67], [4.83, 7.32, 28.07], [3.55, 0.49, 37.64], [3.56, 2.05, 35.25], [3.57, 0.47, 32.94], [3.57, 2.1, 30.59], [3.55, 0.4, 28.42], [3.55, 5.15, 37.64], [3.56, 6.71, 35.25], [3.57, 5.13, 32.94], [3.57, 6.69, 30.5], [3.49, 5.13, 27.35]], "relaxed_positions_A": [[2.87, 7.65, 7.16], [0.96, 9.11, 8.09], [0.96, 4.52, 8.28], [2.87, 5.96, 9.17], [2.87, 1.45, 9.73], [0.96, 7.77, 10.15], [0.96, 3.29, 10.51], [2.88, 4.71, 11.44], [2.87, 0.22, 11.91], [0.96, 1.77, 12.65], [0.96, 6.43, 13.81], [2.87, 4.9, 14.59], [2.87, 0.03, 15.0], [0.96, 7.91, 15.96], [0.96, 3.18, 16.34], [2.87, 6.14, 16.79], [2.87, 1.4, 17.16], [0.96, 9.28, 18.12], [0.96, 4.42, 18.53], [2.87, 2.89, 19.32], [2.87, 7.54, 20.47], [0.96, 9.13, 21.19], [0.96, 4.63, 21.71], [2.88, 6.06, 22.62], [2.87, 1.51, 22.87], [0.96, 7.87, 23.42], [0.96, 3.34, 23.9], [2.91, 4.79, 24.86], [2.86, 0.11, 25.0], [0.96, 1.66, 25.83], [6.7, 7.65, 7.16], [4.79, 9.11, 8.09], [4.79, 4.52, 8.28], [6.7, 5.96, 9.17], [6.7, 1.45, 9.73], [4.79, 7.77, 10.15], [4.79, 3.29, 10.51], [6.7, 4.71, 11.44], [6.7, 0.22, 11.91], [4.78, 1.77, 12.65], [4.78, 6.43, 13.81], [6.7, 4.9, 14.59], [6.7, 0.03, 15.0], [4.78, 7.91, 15.96], [4.78, 3.18, 16.34], [6.7, 6.14, 16.79], [6.7, 1.4, 17.16], [4.78, 9.28, 18.12], [4.78, 4.42, 18.53], [6.7, 2.89, 19.32], [6.7, 7.54, 20.47], [4.78, 9.13, 21.21], [4.79, 4.65, 21.66], [6.7, 6.07, 22.62], [6.71, 1.51, 22.87], [4.79, 7.87, 23.42], [4.79, 3.3, 23.81], [6.67, 4.79, 24.86], [6.71, 0.12, 24.99], [4.79, 1.69, 25.78], [2.26, 2.8, 37.68], [2.27, 4.36, 35.28], [2.28, 2.78, 32.98], [2.29, 4.38, 30.71], [2.31, 2.88, 28.42], [2.26, 7.46, 37.68], [2.27, 9.02, 35.28], [2.28, 7.43, 32.98], [2.28, 8.98, 30.71], [2.28, 7.43, 28.15], [0.99, 0.47, 37.68], [1.0, 2.03, 35.28], [1.0, 0.45, 32.98], [1.0, 2.02, 30.64], [1.0, 0.44, 28.34], [7.37, 2.8, 37.68], [7.38, 4.36, 35.28], [7.38, 2.78, 32.98], [7.36, 4.38, 30.71], [7.34, 2.88, 28.41], [0.99, 5.13, 37.68], [1.0, 6.69, 35.28], [1.0, 5.11, 32.98], [1.0, 6.67, 30.61], [1.0, 5.15, 28.3], [7.37, 7.46, 37.68], [7.38, 9.02, 35.28], [7.38, 7.43, 32.98], [7.38, 8.98, 30.71], [7.37, 7.43, 28.15], [6.09, 0.47, 37.68], [6.1, 2.03, 35.28], [6.1, 0.45, 32.98], [6.09, 2.05, 30.67], [6.1, 0.42, 28.44], [4.82, 2.8, 37.68], [4.82, 4.36, 35.28], [4.83, 2.78, 32.98], [4.83, 4.37, 30.67], [4.83, 2.84, 28.06], [6.09, 5.13, 37.68], [6.1, 6.69, 35.28], [6.1, 5.11, 32.98], [6.09, 6.66, 30.59], [6.14, 5.1, 27.47], [4.82, 7.46, 37.68], [4.82, 9.02, 35.28], [4.83, 7.43, 32.98], [4.83, 8.99, 30.7], [4.83, 7.35, 28.11], [3.54, 0.47, 37.68], [3.55, 2.03, 35.28], [3.55, 0.45, 32.98], [3.56, 2.05, 30.67], [3.55, 0.42, 28.44], [3.54, 5.13, 37.68], [3.55, 6.69, 35.28], [3.55, 5.11, 32.98], [3.56, 6.66, 30.59], [3.51, 5.1, 27.49]], "largest_force_eV_per_A": 0.023}, "notes_on_the_results": {"known_limit": "Against measurements of liquid metals on crystals with a gap, this method's works of separation did worse than predicting no change. They are those of ideal, clean faces, and can be many times the measured ones, above all on diamond, SiC and nitrides. ", "warnings": ["The Fermi level has reached r²SCAN's own conduction band, whose carriers hold it back, so the barriers are less sure. The edges are read just behind the relaxed atoms.", "A negative barrier's size isn't reliable, since the edges were corrected after the charge had settled, and the k-mesh misses the band's extremum. It means that there is little or no barrier, and that the other is about the gap."]}, "run_times": ["structure search with the learned potential PET-MAD and D3 (120 atoms): 207 s on 16 vCPUs (AMD EPYC).", "r²SCAN+rVV10 potentials and edges of a bulk crystal in our DFT code (20 atoms): 7 s on 16 vCPUs (Intel Xeon).", "HSE06 band edges of a bulk crystal in our DFT code (20 atoms): 15 s on 16 vCPUs (AMD EPYC).", "r²SCAN+rVV10 relaxation of a slab in our DFT code, 3 runs (60 to 120 atoms): 38 to 327 s each on 16 vCPUs (Intel Xeon).", "r²SCAN+rVV10 single point of a slab in our DFT code, 3 runs (60 to 120 atoms): 74 to 170 s each on 16 vCPUs (AMD EPYC, Intel Xeon)."]}